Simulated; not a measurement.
{"series": "Selective deposition: Ru(EtCp)₂ [bis(ethylcyclopentadienyl)ruthenium] on a layer of APTES [(3-aminopropyl)triethoxysilane] on each surface", "what_changes": "the surface", "about": "These values are gathered from the members' own records, and the series may have further members that aren't given here. A pair of members is compared in the methods that have both. The methods disagree on it if two put it in opposite orders, each by more than any stated margin, and it's otherwise too close to tell if one is within that margin. Signs are counted likewise. A percentage is null where the mean size is within the margin. Agreement between methods doesn't show that they're right.", "quantities": [{"quantity": "the whole precursor's adsorption energy on the full layer, in eV", "methods_and_checks": ["Plane-wave PAW DFT on slabs in the DFT code. Learned potentials proposed the structures, r²SCAN+rVV10 converged them, and any other method is a single point on those. Energies have no zero-point terms. Each member has the fastest of its searched reactions, by transition-state theory at 250 °C and 10 Pa, so the sort can change along the series. A product can fall back until its by-product leaves, or until a further step uses it up, which is assumed to take a second. An H atom that splits off an arriving molecule on a metal is assumed not to return. The layer is one packing in a small periodic cell, on an ideal slab, and a missing molecule repeats in every cell. A real layer has a range of gaps, and boundaries and dirt, and can spread aside to make room. A co-reactant can also change it, as by hydrolysing a silane's remaining ligands. So these numbers don't say whether a real film grows. No barrier in a layer has been checked against a measurement. Forty cases on layers were searched again, from another seed and with twice the effort. In r²SCAN+rVV10, 76 bound states moved by 0.06 eV on average (5% of the binding), and three were lower by 0.2 to 0.9 eV. 126 reactions' tops moved by 0.15 eV (13% of their mean distance from the gas's level): 12 were lower by 0.2 to 1.3 eV, and 14 higher by 0.2 to 1.0. So the fastest rate at 250 °C moved over a hundredfold on 17 of 75 faces. Both searches share their potentials and their rules for sites, and can miss the same path. These are calculated steps on ideal slabs, and no forecast of whether or where a film grows, even where the methods agree. A rule that we built on such steps called 22 of 50 published cases of selective deposition rightly (44%), where always saying “no selectivity” gets 25."], "members": [{"member": "amorphous SiO₂ with 4.1 OH per nm²", "r²SCAN+rVV10": -0.87, "rev-vdW-DF2": -0.78, "optB88-vdW": -1.12, "HSE06-D3(BJ)": -0.89, "ωB97M-V": -0.99}, {"member": "amorphous Si₃N₄ with 4.3 NH₂ and 4.3 NH per nm²", "r²SCAN+rVV10": -0.91, "rev-vdW-DF2": -0.78, "optB88-vdW": -1.18, "HSE06-D3(BJ)": -0.9, "ωB97M-V": -1.1}, {"member": "bare Ru(0001)", "r²SCAN+rVV10": -0.98, "rev-vdW-DF2": -0.82, "optB88-vdW": -1.17}, {"member": "methylated amorphous SiO₂ (a model of SiOCH), with 2.8 Si–CH₃ and 1.4 OH per nm²", "r²SCAN+rVV10": -0.81, "rev-vdW-DF2": -0.75, "optB88-vdW": -1.13, "HSE06-D3(BJ)": -0.92, "ωB97M-V": -0.94}]}, {"quantity": "the energy of the fastest reaction's top on the full layer, from the reactants, in eV", "methods_and_checks": ["Plane-wave PAW DFT on slabs in the DFT code. Learned potentials proposed the structures, r²SCAN+rVV10 converged them, and any other method is a single point on those. Energies have no zero-point terms. Each member has the fastest of its searched reactions, by transition-state theory at 250 °C and 10 Pa, so the sort can change along the series. A product can fall back until its by-product leaves, or until a further step uses it up, which is assumed to take a second. An H atom that splits off an arriving molecule on a metal is assumed not to return. The layer is one packing in a small periodic cell, on an ideal slab, and a missing molecule repeats in every cell. A real layer has a range of gaps, and boundaries and dirt, and can spread aside to make room. A co-reactant can also change it, as by hydrolysing a silane's remaining ligands. So these numbers don't say whether a real film grows. No barrier in a layer has been checked against a measurement. Forty cases on layers were searched again, from another seed and with twice the effort. In r²SCAN+rVV10, 76 bound states moved by 0.06 eV on average (5% of the binding), and three were lower by 0.2 to 0.9 eV. 126 reactions' tops moved by 0.15 eV (13% of their mean distance from the gas's level): 12 were lower by 0.2 to 1.3 eV, and 14 higher by 0.2 to 1.0. So the fastest rate at 250 °C moved over a hundredfold on 17 of 75 faces. Both searches share their potentials and their rules for sites, and can miss the same path. These are calculated steps on ideal slabs, and no forecast of whether or where a film grows, even where the methods agree. A rule that we built on such steps called 22 of 50 published cases of selective deposition rightly (44%), where always saying “no selectivity” gets 25."], "members": [{"member": "amorphous SiO₂ with 4.1 OH per nm²", "note": "[C₇H₁₇NO₂Si]H* + Ru(EtCp)₂ → [C₇H₁₇NO₂Si]Ru(EtCp)* + EtCpH, where the inhibitor's group is in square brackets.", "r²SCAN+rVV10": 1.71, "rev-vdW-DF2": 1.63, "optB88-vdW": 1.28, "HSE06-D3(BJ)": 1.91, "ωB97M-V": 2.16}, {"member": "amorphous Si₃N₄ with 4.3 NH₂ and 4.3 NH per nm²", "note": "N–H* + Ru(EtCp)₂ → N–Ru(EtCp)* + EtCpH.", "r²SCAN+rVV10": 1.95, "rev-vdW-DF2": 1.99, "optB88-vdW": 1.58, "HSE06-D3(BJ)": 2.09, "ωB97M-V": 2.29}, {"member": "bare Ru(0001)", "note": "Ru(EtCp)₂ → C₁₄H₁₇Ru* + H*, by C–H scission. Somewhere on its path inhibitors have moved across the face, with no barrier calculated for that.", "r²SCAN+rVV10": -0.17, "rev-vdW-DF2": 0.07, "optB88-vdW": -0.14}, {"member": "methylated amorphous SiO₂ (a model of SiOCH), with 2.8 Si–CH₃ and 1.4 OH per nm²", "note": "[C₇H₁₇NO₂Si]H* + Ru(EtCp)₂ → [C₇H₁₇NO₂Si]Ru(EtCp)* + EtCpH, where the inhibitor's group is in square brackets.", "r²SCAN+rVV10": 1.42, "rev-vdW-DF2": 1.36, "optB88-vdW": 1.02, "HSE06-D3(BJ)": 1.62, "ωB97M-V": 1.84}]}, {"quantity": "the whole precursor's adsorption energy on the layer with one molecule missing, in eV", "methods_and_checks": ["Plane-wave PAW DFT on slabs in the DFT code. Learned potentials proposed the structures, r²SCAN+rVV10 converged them, and any other method is a single point on those. Energies have no zero-point terms. Each member has the fastest of its searched reactions, by transition-state theory at 250 °C and 10 Pa, so the sort can change along the series. A product can fall back until its by-product leaves, or until a further step uses it up, which is assumed to take a second. An H atom that splits off an arriving molecule on a metal is assumed not to return. The layer is one packing in a small periodic cell, on an ideal slab, and a missing molecule repeats in every cell. A real layer has a range of gaps, and boundaries and dirt, and can spread aside to make room. A co-reactant can also change it, as by hydrolysing a silane's remaining ligands. So these numbers don't say whether a real film grows. No barrier in a layer has been checked against a measurement. Forty cases on layers were searched again, from another seed and with twice the effort. In r²SCAN+rVV10, 76 bound states moved by 0.06 eV on average (5% of the binding), and three were lower by 0.2 to 0.9 eV. 126 reactions' tops moved by 0.15 eV (13% of their mean distance from the gas's level): 12 were lower by 0.2 to 1.3 eV, and 14 higher by 0.2 to 1.0. So the fastest rate at 250 °C moved over a hundredfold on 17 of 75 faces. Both searches share their potentials and their rules for sites, and can miss the same path. These are calculated steps on ideal slabs, and no forecast of whether or where a film grows, even where the methods agree. A rule that we built on such steps called 22 of 50 published cases of selective deposition rightly (44%), where always saying “no selectivity” gets 25."], "members": [{"member": "amorphous SiO₂ with 4.1 OH per nm²", "r²SCAN+rVV10": -1.21, "rev-vdW-DF2": -1.08, "optB88-vdW": -1.49, "HSE06-D3(BJ)": -1.23, "ωB97M-V": -1.3}, {"member": "amorphous Si₃N₄ with 4.3 NH₂ and 4.3 NH per nm²", "r²SCAN+rVV10": -1.2, "rev-vdW-DF2": -1.07, "optB88-vdW": -1.51, "HSE06-D3(BJ)": -1.26, "ωB97M-V": -1.38}, {"member": "bare Ru(0001)", "r²SCAN+rVV10": -1.82, "rev-vdW-DF2": -1.41, "optB88-vdW": -1.43}]}, {"quantity": "the energy of the fastest reaction's top on the layer with one molecule missing, from the reactants, in eV", "methods_and_checks": ["Plane-wave PAW DFT on slabs in the DFT code. Learned potentials proposed the structures, r²SCAN+rVV10 converged them, and any other method is a single point on those. Energies have no zero-point terms. Each member has the fastest of its searched reactions, by transition-state theory at 250 °C and 10 Pa, so the sort can change along the series. A product can fall back until its by-product leaves, or until a further step uses it up, which is assumed to take a second. An H atom that splits off an arriving molecule on a metal is assumed not to return. The layer is one packing in a small periodic cell, on an ideal slab, and a missing molecule repeats in every cell. A real layer has a range of gaps, and boundaries and dirt, and can spread aside to make room. A co-reactant can also change it, as by hydrolysing a silane's remaining ligands. So these numbers don't say whether a real film grows. No barrier in a layer has been checked against a measurement. Forty cases on layers were searched again, from another seed and with twice the effort. In r²SCAN+rVV10, 76 bound states moved by 0.06 eV on average (5% of the binding), and three were lower by 0.2 to 0.9 eV. 126 reactions' tops moved by 0.15 eV (13% of their mean distance from the gas's level): 12 were lower by 0.2 to 1.3 eV, and 14 higher by 0.2 to 1.0. So the fastest rate at 250 °C moved over a hundredfold on 17 of 75 faces. Both searches share their potentials and their rules for sites, and can miss the same path. These are calculated steps on ideal slabs, and no forecast of whether or where a film grows, even where the methods agree. A rule that we built on such steps called 22 of 50 published cases of selective deposition rightly (44%), where always saying “no selectivity” gets 25."], "members": [{"member": "amorphous SiO₂ with 4.1 OH per nm²", "note": "O–H* + Ru(EtCp)₂ → O–Ru(EtCp)* + EtCpH.", "r²SCAN+rVV10": 1.22, "rev-vdW-DF2": 1.27, "optB88-vdW": 0.81, "HSE06-D3(BJ)": 1.34, "ωB97M-V": 1.46}, {"member": "amorphous Si₃N₄ with 4.3 NH₂ and 4.3 NH per nm²", "note": "N–H* + Ru(EtCp)₂ → N–Ru(EtCp)* + EtCpH.", "r²SCAN+rVV10": 1.41, "rev-vdW-DF2": 1.4, "optB88-vdW": 0.97, "HSE06-D3(BJ)": 1.52, "ωB97M-V": 1.7}, {"member": "bare Ru(0001)", "note": "Ru(EtCp)₂ → C₁₄H₁₇Ru* + H*, by C–H scission.", "r²SCAN+rVV10": -1.58, "rev-vdW-DF2": -1.17, "optB88-vdW": -1.1}]}]}